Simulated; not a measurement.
{"formula": "Li4Gd3Si4", "space_group": "Immm", "property": "plasma frequency and Fermi velocity", "method": {"name": "r²SCAN", "program": "The DFT code and BoltzTraP2 26.3.1", "known_error": "In our tests on 28 metals, its plasma frequencies missed the measured ones by 13% in the median and were mostly too high, most of all in the magnets Fe and FeSn, at 1.7 and 2.6 times the measured."}, "notes": ["BoltzTraP2 interpolated the bands from 1550 irreducible k-points. The sums over the Fermi surface are at 300 K, without spin–orbit coupling. The plasma frequency is Drude's, unscreened. All electrons are taken to have one mean free path λ, which isn't calculated. Correlations that make electrons heavier are left out.", "These are the figures of the magnetic order that is given, and can change much with that order.", "The remaining notes are on the crystal's structure and ground state.", "r²SCAN can choose the wrong magnetic order in a metal."], "caution": "The crystal's structure or ground state is in some doubt; see the notes after the results.", "values": {"plasma_frequency_eV": 2.38, "rms_fermi_velocity_1e5_m_per_s": 4.55, "resistivity_times_mean_free_path_1e-16_ohm_m2": 41.1, "lowest_plasma_frequency_eV": 1.61, "highest_plasma_frequency_eV": 3.25, "resistivity_times_mean_free_path_along_best_axis_1e-16_ohm_m2": 22.1, "resistivity_times_mean_free_path_along_worst_axis_1e-16_ohm_m2": 89.8}, "structure": {"cell": {"a": 4.325, "b": 6.652, "c": 14.331}, "sites": [["Li", "8l", 0, 0.3084, 0.3282], ["Gd", "2a", 0, 0, 0], ["Gd", "4j", 0.5, 0, 0.3697], ["Si", "4h", 0, 0.1785, 0.5], ["Si", "4i", 0, 0, 0.2123]], "relaxed_in": "r²SCAN", "starting_structure": "a guess, made by putting other elements into another crystal's structure, and relaxing or resizing it with learned potentials"}, "ground_state": {"method": "r²SCAN", "program": "dft", "energy_above_hull_meV_per_atom": 6, "magnetic_order": "antiferromagnetic", "kind_of_order_is_decided_in_this_method": false}, "notes_on_the_results": {"notes": ["The plasma frequency is 3.25 eV along a, 1.96 along c and 1.61 along b, with a root mean square of 2.38. On their own k-mesh, these sums have 0.20 states per eV and atom at the Fermi level.", "The resistivity times λ is 22.1 × 10⁻¹⁶ Ω m² along a, 60.1 along c and 89.8 along b, with a harmonic mean of 41.1.", "The remaining notes are on the crystal's structure and ground state.", "The magnetic order is undecided, since the lowest states are too close to rank with confidence."]}, "run_times": {"this_property": ["r²SCAN single point with band energies, 13 runs (22 atoms, 240 k-points, spin-polarised): from 24 s (bands at 105 k-points) to 2.6 min (bands at 320 k-points) on 16 vCPUs, summing to 15 min.", "BoltzTraP2, band interpolation and Boltzmann transport, 5 runs (22 atoms, 16 bands): from 3 s (50 irreducible k-points) to 22 s (1,550 irreducible k-points) on 4 vCPUs (AMD EPYC), summing to 36 s.", "Together these used 4.0 vCPU-hours."]}}